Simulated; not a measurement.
{"formula": "LaPd2PtSi", "space_group": "I4mm", "property": "orbital make-up of the electronic states", "method": {"name": "r²SCAN, with Löwdin's projections of the states", "program": "our DFT code", "known_error": "In our tests on 61 crystals, our DFT code and VASP agreed within 0.05 eV on a centre and 1 point on a share nine times in ten, but another choice of orbitals often changes a share by 10 to 60% of itself, and typically moves a centre by 0.1 eV, or by 0.3 for an early metal's d and 0.7 for a metal's p."}, "notes": ["Our DFT code projects the states on free atoms' orbitals, made orthogonal by Löwdin's method, and our own script averages over energy, so counts and shares are approximate.", "A shell's centre is the mean energy of the middle 80% of its filled states, over all its element's atoms, and its marks are the means around their 10% and 90% points. Its count includes its share of the bonds, so a formally empty shell has one too.", "Energies are from the Fermi level, and states are counted down to −12 eV, or −17 for La 5d and Si 3p. A shell may have gaps between its marks, so its centre is a mean and needn't be a level. Weight in a distant band can pull a mark far out, and the centre too.", "Densities of states are of both spins, and are converged to about 5%, except beside narrow peaks and in dips. Those at the Fermi level are averaged over about 0.1 eV, so beside a steep edge they take in its tail.", "The rest of the states lies in shells that aren't named, such as most elements' outer s, or in no orbital, as between the atoms. Most metals' empty p shells aren't projected on, so their neighbours' counts and shares take in part of that weight.", "The d shell of La is wide enough to take in part of the neighbours' states, so its weight in the filled states and at the Fermi level can be too high.", "The f shell of La is empty in the free atom, so its count is mixed in from other states, and its weight in the filled states and at the Fermi level depends much on the projection.", "These states are calculated without spin–orbit coupling, which would split Pt 5d."], "values": {"filled_shells": {"La 5d": {"electrons_per_atom": 2.0, "centre_eV": -3.19, "lower_mark_eV": -6.5, "upper_mark_eV": -0.3}, "La 4f": {"electrons_per_atom": 0.2, "centre_eV": -2.52, "lower_mark_eV": -4.9, "upper_mark_eV": -0.3}, "Pd 4d": {"electrons_per_atom": 9.3, "centre_eV": -3.53, "lower_mark_eV": -5.2, "upper_mark_eV": -2.0}, "Pt 5d": {"electrons_per_atom": 8.9, "centre_eV": -3.7, "lower_mark_eV": -5.2, "upper_mark_eV": -2.0}, "Si 3p": {"electrons_per_atom": 2.7, "centre_eV": -3.96, "lower_mark_eV": -5.9, "upper_mark_eV": -0.7}}, "states_at_the_fermi_level_per_eV_per_atom": 0.52, "mean_states_per_eV_per_atom_in_ranges_from_the_fermi_level": {"−1.5 to 0 eV": 0.37, "−0.3 to 0 eV": 0.52, "0 to 0.3 eV": 0.57, "0 to 1.5 eV": 0.58}, "shares_at_the_fermi_level_percent": {"La 5d": 23, "Si 3p": 21, "Pd 4d": 21, "Pt 5d": 9, "La 4f": 3, "the rest": 22}, "states_at_the_fermi_level_per_eV_per_atom_of_its_element": {"La 5d": 0.61, "La 4f": 0.09, "Pd 4d": 0.28, "Pt 5d": 0.24, "Si 3p": 0.55}}, "structure": {"cell": {"a": 4.138, "c": 10.933}, "sites": [["La", "2a", 0, 0, 0], ["Pd", "4b", 0, 0.5, 0.2518], ["Pt", "2a", 0, 0, 0.5781], ["Si", "2a", 0, 0, 0.3642]], "relaxed_in": "r²SCAN", "starting_structure": "a guess, made by putting other elements into another crystal's structure, and relaxing or resizing it with learned potentials"}, "ground_state": {"method": "r²SCAN", "program": "our DFT code", "energy_above_hull_meV_per_atom": 0, "magnetic_order": "none"}, "notes_on_the_results": {"notes": ["Within 1.5 eV of the Fermi level the density of states, per eV and atom and averaged over about 0.1 eV, is highest (0.72) at +1.10 eV. Within 1.5 eV of the Fermi level it is lowest (0.18) at −0.65 eV."]}, "run_times": {"this_property": ["Our DFT code, r²SCAN single point with density of states (5 atoms, 9×9×9 k-mesh, 17×17×17 k-mesh for the density of states): 70 s on 4 vCPUs (AMD EPYC)."]}}